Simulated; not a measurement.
{"formula": "Rb3Pd2O6", "space_group": "R-3", "property": "magnetic ground state among collinear orders", "method": {"name": "r²SCAN", "program": "dft", "known_error": "On oxides and halides that come out as metals without a U in our tests, it told rightly whether a magnet has a net moment or is an antiferromagnet in 25 of 44, and gave moments to 32 of 38 that have no magnetic order. Its competing phases and elements may have used any of our builds. Put on one zero, their energies agreed within 0.13 meV per atom in nine of ten, but about one magnetic run in fifty ended in another state."}, "notes": ["The moments are spins alone, and a site's is that within a sphere whose radius is about 0.4 of its atom's shortest bond.", "A label such as Pd1 counts that element's sites, in the structure's order.", "Without a U, r²SCAN can turn an insulating oxide or halide with moments into a metal.", "r²SCAN can give a metal moments that are too large, or that the real one lacks, and can choose the wrong order."], "caution": "Some of these results are doubtful; see the notes after them.", "structure": {"cell": {"a": 11.207, "c": 10.803}, "sites": [["Rb", "18f", 0.0246, 0.3947, 0.3419], ["Pd", "3a", 0, 0, 0], ["Pd", "3b", 0, 0, 0.5], ["Pd", "6c", 0, 0, 0.2498], ["O", "18f", 0.0194, 0.1405, 0.3755], ["O", "18f", 0.0269, 0.1431, 0.8749]], "relaxed_in": "r²SCAN", "starting_structure": "a guess, made by putting other elements into another crystal's structure, and relaxing or resizing it with learned potentials"}, "values": {"magnetic_order": "ferromagnetic", "kind_of_order_is_decided_in_this_method": false, "net_moment_μB_per_formula_unit": 1.0, "magnetisation_T": 0.06, "site_moments_μB": {"Pd1": 0.16, "Pd2": 0.18, "Pd3": 0.16, "O1": 0.1, "O2": 0.09}, "spin_polarisation_at_fermi_level_percent": -99, "whole_band_gap_of_the_insulating_spin_eV": 2.34, "list_of_orders": [{"order": "parallel spins", "energy_meV_per_magnetic_atom": 0}, {"order": "spins opposed in 2/3 of the Pd2–Pd3 pairs at 6.53 Å", "energy_meV_per_magnetic_atom": 1.2}, {"order": "no moments", "energy_meV_per_magnetic_atom": 28}]}, "ground_state": {"method": "r²SCAN", "program": "dft", "energy_above_hull_meV_per_atom": 0}, "notes_on_the_results": {"notes": ["By their coarse meshes of k-points, the list's energies can be several meV off.", "The polarisation is averaged over about 0.1 eV, and is negative since it favours the minority spin.", "The magnetic order is undecided, since the lowest states are too close to rank with confidence. One of them has opposed spins and no net moment, and the values are for another.", "This is the lowest state found from 11 collinear starts. The list's distances and energies, per Pd, are from rougher runs with fewer k-points, on the structure relaxed from parallel spins. With the full k-points, and relaxed only where that promised a gain, the best other state lies 0.2 meV per Pd higher.", "The Pd ions lie on a symmetry axis and, by a rough count from the net moment, may have their d level partly filled, and no run started from a Jahn–Teller distortion that alternates from ion to ion. So r²SCAN could have missed a gap that needs such a distortion, or an order of the orbitals or charges.", "The ground state's Fermi level lies about 0.2 eV below a gap of about 1.9 eV, with 2 holes between them for every 22 atoms. It is a half-metal, with its gap in the majority spin."]}}